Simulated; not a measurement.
{"formula": "LiBa3TcO6", "space_group": "C2/c", "property": "magnetic ground state among collinear orders", "method": {"name": "r²SCAN", "program": "dft", "known_error": "On insulators without a U in our tests, it told rightly whether a magnet has a net moment or is an antiferromagnet in 124 of 135, missed measured ordered moments by 0.4 μB on average, and gave an order to 9 of 22 that really have none. Its competing phases and elements may have used any of our builds. Put on one zero, their energies agreed within 0.13 meV per atom in nine of ten, but about one magnetic run in fifty ended in another state."}, "notes": ["The moments are spins alone, and a site's is that within a sphere whose radius is about 0.4 of its atom's shortest bond. That holds only a third to three quarters of a 4d or 5d ion's spin.", "A label such as O2 counts that element's sites, in the structure's order."], "caution": "Some of these results are doubtful; see the notes after them.", "values": {"magnetic_order": "ferromagnetic", "kind_of_order_is_decided_in_this_method": false, "net_moment_μB_per_formula_unit": 2.0, "magnetisation_T": 0.14, "site_moments_μB": {"Tc": 1.07, "O2": 0.03, "O3": 0.04, "O1": 0.07}, "list_of_orders_from_another_structure_or_filling": [{"order": "parallel spins", "energy_meV_per_magnetic_atom": 0}, {"order": "spins opposed in none of the Tc–Tc pairs at 5.71 Å, 2/3 at 6.19 Å and 2/3 at 7.01 Å", "energy_meV_per_magnetic_atom": 0.5}, {"order": "spins opposed in half of the Tc–Tc pairs at 5.71 Å, 1/6 at 6.19 Å and 1/3 at 7.01 Å", "energy_meV_per_magnetic_atom": 1.5}, {"order": "spins opposed in half of the Tc–Tc pairs at 5.71 Å, half at 6.19 Å and 1/3 at 7.01 Å", "energy_meV_per_magnetic_atom": 10.7}, {"order": "spins opposed in all of the Tc–Tc pairs at 5.71 Å, 1/3 at 6.19 Å and 2/3 at 7.01 Å", "energy_meV_per_magnetic_atom": 11.4}]}, "structure": {"cell": {"a": 9.764, "b": 10.202, "c": 6.924, "beta": 95.08}, "sites": [["Li", "4e", 0, 0.7392, 0.25], ["Ba", "4e", 0, 0.1074, 0.25], ["Ba", "8f", 0.1742, 0.4289, 0.3917], ["Tc", "4c", 0.25, 0.25, 0], ["O", "8f", 0.067, 0.3399, 0.0325], ["O", "8f", 0.1428, 0.0951, 0.9136], ["O", "8f", 0.2347, 0.3136, 0.7334]], "relaxed_in": "r²SCAN", "starting_structure": "a guess, made by putting other elements into another crystal's structure, and relaxing or resizing it with learned potentials"}, "ground_state": {"method": "r²SCAN", "program": "dft", "energy_above_hull_meV_per_atom": 4}, "notes_on_the_results": {"notes": ["Opposed spins lay about as low or lower in the rougher runs, and that order may not have been relaxed in the structure by which parallel spins then gained, so the kind of order isn't decided.", "By their coarse meshes of k-points, the list's energies can be several meV off.", "The runs in the list of orders had another structure, spin state or filling of the orbitals than the ground state, so their energies don't measure the coupling of its spins.", "The crystal's relaxation began in space group R-3c with 22 atoms in the primitive cell, and didn't keep that symmetry.", "This is the lowest state found from ten collinear starts. The list's distances and energies, per Tc, are from rougher runs with fewer k-points, on the structure to which parallel spins first relaxed. With the two compared states relaxed and with the full k-points, the best other state lies 2.9 meV per Tc higher. The list leaves out further states, from +16.9 up.", "Parallel spins gain 65 meV per Tc on leaving the crystal's symmetry, under which the electrons share a degenerate level's orbitals equally. That comes from filling some of those orbitals rather than others, together with the distortion, and mostly from the filling if the atoms hardly move.", "Without a U, the gap in r²SCAN of a compound with moments on an open d shell can be several times too narrow."]}}